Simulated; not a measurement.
{"property": "nucleation of a metal on a surface: a small cluster, flat against heaped", "metal": "Nb", "atoms": 4, "substrate": "bare β-Si₃N₄(0001)", "series": ["Nb clusters on bare β-Si₃N₄(0001), by the number of atoms", "Clusters of 4 atoms on bare β-Si₃N₄(0001), by the metal", "Clusters of 4 Nb atoms, by the substrate"], "slab": "The slab was cut from the bulk crystal, with five atomic planes. Its lowest layers are held at the bulk's places, and their cut bonds are capped with H. Its top was annealed with the learned potential PET-MAD-S 1.6, and r²SCAN+rVV10 then chose among several forms. Its cell has 123 atoms. This is the cleaved face, whose threefold Si and twofold N atoms have states in the gap. The crystal's own narrow channels run straight through the slab, to its held back. So a structure in which the slab's atoms have moved far can count some of that gain as binding.", "method": "Plane-wave PAW DFT, with a dipole correction, a 2×2 k-mesh and 0.03 eV of Gaussian smearing, from which the energies are extrapolated to none. r²SCAN+rVV10 (cutoff 510 eV) chose the structures. PBEsol (510 eV) and rev-vdW-DF2 (510 eV) relaxed those again wherever they give a value, with no wider search. All are on r²SCAN+rVV10's lattice. HSE06+D3(BJ) (510 eV) gives single points on r²SCAN+rVV10's structures. In the DFT code each final energy had a search for lower electronic states with collinear spins, which doesn't try every magnetic order. There is no spin–orbit, zero-point or thermal term, and no vibrations were calculated. The free atom is in each method's lowest state, which needn't be the real atom's.", "search": "The learned potentials PET-MAD-S v1.6.0 and PET-OMat-S v1.0.0 (with D3) and a third one relaxed 450 random, grown and altered starts, and any that split or came within 4.3 Å of its periodic image was dropped. r²SCAN+rVV10 at 450 eV on a 1×1 k-mesh shifted off Γ began to relax 12 of their low structures, and went on with 3, of which 3 had the full settings. A potential also chose some of the relaxations' steps, but every structure here ends on DFT's own forces (at most 0.06 eV/Å, or 0.08 in the other relaxed methods).", "definitions": "A cluster is heaped if an atom sits on top of others, or stands over 1.2 Å above one and clearly further from the slab, so an upright one counts. Any other is called flat, and can be tilted, puckered or even three-dimensional. Either may be a saddle. One under which a bond of the slab has parted counts apart, as reacted. Reactions, alloying and defects weren't searched for. But for their difference, the energies are of the lower of flat and heaped, and a positive binding is a gain.", "known_errors": "This method missed our own marks against measurements. In r²SCAN+rVV10, dimers' binding on metals had a median error of 47% (0.09 eV; always guessing the measured median gives 34%), too strong in 6 of 14, with the right sign in 10 of 11 changes over 0.1 eV. Lone atoms' binding, nearly all on metals, had a median error of 26% (0.53 eV; always guessing the measured median gives 15%), too strong in 21 of 26, with the right sign in 48 of 62 changes over 0.1 eV. Whether the flat cluster of six is the lower gave the observed wetting in 50 of 59 pairs, and wrongly said 'wets' in 9 and 'does not wet' in 0, while guessing that metals alone are wetted gets 50. No nitride, silica or passivated face was among these. A search of twice the effort from another seed, on 25 random pairs of this sort, ended over 0.1 eV lower for 8 of 129 structures and as much higher for 1 (by at most 1.2 eV, or 11% of that one's binding against free atoms). It found 6 forms that the first hadn't, and missed 3. With a denser mesh (and a metal one layer thicker) or a wider sheet, the binding per atom of 12 clusters of four against free atoms moved by at most 0.09 eV (2%). Heaped less flat moved by at most 0.11 eV (10% of its mean size), but for one case whose new search missed the lowest heap, by 2.0 eV.", "doubts": ["Some of these results are doubtful; see the notes after them."], "note": "Its heaped form reaches 1.5 Å deeper than the flat one, into the surface or a hollow of it, and so isn't a mound on top.", "energies_eV": {"heaped less flat, for the whole cluster (positive if flat is lower)": {"r²SCAN+rVV10": -0.32, "PBEsol": -0.97, "HSE06+D3(BJ)": -0.62}, "binding per atom, against lone adatoms": {"r²SCAN+rVV10": -0.32, "PBEsol": -0.14, "rev-vdW-DF2": -0.2, "HSE06+D3(BJ)": -0.1}, "binding of the last atom, against a lone adatom": {"r²SCAN+rVV10": 0.07, "PBEsol": 0.65, "rev-vdW-DF2": 0.3}, "energy per atom over the bulk metal": {"r²SCAN+rVV10": 0.12, "PBEsol": 0.12, "rev-vdW-DF2": 0.13}, "binding per atom, against free atoms": {"r²SCAN+rVV10": 6.64, "PBEsol": 7.58, "rev-vdW-DF2": 7.22, "HSE06+D3(BJ)": 6.85}, "binding against two clusters, of 2 and 2 atoms": {"r²SCAN+rVV10": 0.12, "HSE06+D3(BJ)": 0.1}}, "agreement_on_the_sign": {"heaped less flat, for the whole cluster (positive if flat is lower)": "all 3 methods agree", "binding per atom, against lone adatoms": "all 4 methods agree"}, "changes_of_form": ["In rev-vdW-DF2 the flat cluster fell apart."], "structures_in_r²SCAN+rVV10": {"surface_cell_ang": [[13.16, 0.0], [-6.58, 11.4]], "flat": {"shape": "three-dimensional", "raised_atoms": 0, "distances_between_neighbours_ang": [2.37, 3.11, 3.34], "each_atom's_nearest_in_the_slab_ang": ["N 2.00", "N 2.04, N 2.08", "N 2.15, N 2.31, N 2.46", "N 2.19, N 2.22, N 2.45"], "heights_over_the_clean_slab's_highest_atom_but_H_ang": [1.34, 0.59, 0.65, 0.59], "largest_move_of_a_slab_atom_but_H_ang": 0.56, "bader_charge_e": 4.3, "atoms'_Hirshfeld_moments_muB": [0.0, 1.2, 0.7, 1.8], "moment_of_the_cell_muB": 4.0, "highest_filled_and_lowest_empty_level_on_the_mesh_from_the_vacuum_eV": [-4.03, -3.58], "binding_within_the_cluster_lifted_off_and_frozen_eV": 5.1, "binding_of_that_frozen_cluster_to_the_slab_eV": 21.14, "distance_to_its_periodic_image_ang": 7.4, "atoms_from_its_middle_ang": ["Nb 1.25 -0.10 0.54", "Nb 2.72 -2.74 -0.20", "Nb -0.32 1.54 -0.14", "Nb -3.65 1.30 -0.20"], "nearest_slab_atoms_ang": ["N 2.33 0.02 -1.13", "N 1.03 -3.42 -1.11", "N 4.48 -3.37 -1.13", "N -1.88 0.45 -1.15", "N -4.21 3.27 -1.05", "N 0.34 1.42 -2.35", "N -5.69 0.23 -1.03", "N 0.57 3.68 -0.97", "Si 3.67 -4.89 -0.99", "Si -2.49 3.42 -0.98", "Si -2.86 -1.01 -0.96", "Si 0.03 -1.97 -0.98", "Si -1.40 1.22 -2.61", "Si 4.00 -0.40 -0.91", "Si 1.11 3.01 -2.45", "Si 1.38 0.03 -2.55", "N -1.97 2.83 -2.58", "N 2.81 -5.01 -2.54", "Si 1.14 -4.59 -2.43", "Si -6.78 1.42 -1.30", "N -3.74 -1.08 -2.50", "Si 5.24 -2.58 -2.45"]}, "heaped": {"shape": "three-dimensional", "raised_atoms": 3, "distances_between_neighbours_ang": [2.56, 2.57, 2.57, 2.79, 2.79, 2.79], "each_atom's_nearest_in_the_slab_ang": ["N 2.15", "N 2.33, N 2.33, N 2.33, N 2.45, N 2.45, N 2.45", "N 2.15", "N 2.15"], "heights_over_the_clean_slab's_highest_atom_but_H_ang": [1.46, -0.91, 1.46, 1.45], "largest_move_of_a_slab_atom_but_H_ang": 0.55, "bader_charge_e": 3.3, "atoms'_Hirshfeld_moments_muB": [0.0, 0.0, 0.0, 0.0], "moment_of_the_cell_muB": 0.0, "highest_filled_and_lowest_empty_level_on_the_mesh_from_the_vacuum_eV": [-3.67, -2.93], "binding_within_the_cluster_lifted_off_and_frozen_eV": 11.18, "binding_of_that_frozen_cluster_to_the_slab_eV": 15.38, "distance_to_its_periodic_image_ang": 11.0, "atoms_from_its_middle_ang": ["Nb -0.73 -1.29 0.59", "Nb 0.00 0.00 -1.77", "Nb -0.75 1.28 0.59", "Nb 1.48 0.01 0.59"], "nearest_slab_atoms_ang": ["N 2.04 -0.98 -1.23", "N -0.17 2.26 -1.23", "N -1.87 -1.28 -1.23", "N 0.20 -2.31 -2.55", "N 1.90 1.33 -2.55", "N -2.10 0.98 -2.55", "Si -2.59 0.25 -0.88", "Si 1.51 2.11 -0.88", "Si 1.07 -2.37 -0.88", "Si -1.56 -2.27 -2.57", "Si 2.75 -0.21 -2.57", "Si -1.19 2.49 -2.57", "N -1.97 -1.39 -4.04", "N 2.19 -1.01 -4.04", "N -0.22 2.40 -4.04"]}}, "states_in_HSE06+D3(BJ)": {"flat": {"moment_of_the_cell_muB": 4.0, "highest_filled_and_lowest_empty_level_on_the_mesh_from_the_vacuum_eV": [-4.16, -3.27]}, "heaped": {"moment_of_the_cell_muB": 0.0, "highest_filled_and_lowest_empty_level_on_the_mesh_from_the_vacuum_eV": [-3.86, -2.66]}, "clean slab": {"band_edges_from_the_vacuum_on_a_3x3_mesh_through_Gamma_eV": [-6.75, -3.02]}, "D3's_part_of_heaped_less_flat_which_can_jump_with_coordination_eV": -0.1}, "lone_adatom": {"binding_against_the_free_atom_eV": {"r²SCAN+rVV10": 6.96, "PBEsol": 7.72, "rev-vdW-DF2": 7.42, "HSE06+D3(BJ)": 6.94}, "in_r²SCAN+rVV10": {"each_atom's_nearest_in_the_slab_ang": ["N 2.06, N 2.08, N 2.23"], "heights_over_the_clean_slab's_highest_atom_but_H_ang": [0.44], "largest_move_of_a_slab_atom_but_H_ang": 0.49, "bader_charge_e": 1.7, "atoms'_Hirshfeld_moments_muB": [1.0], "moment_of_the_cell_muB": 1.0, "highest_filled_and_lowest_empty_level_on_the_mesh_from_the_vacuum_eV": [-5.45, -4.26]}}, "free_atom's_unpaired_electrons": {"r²SCAN+rVV10": 5.0, "PBEsol": 5.0, "rev-vdW-DF2": 5.0, "HSE06+D3(BJ)": 5.0}, "bulk_metal_cohesive_energy_eV": {"r²SCAN+rVV10": 6.76, "PBEsol": 7.7, "rev-vdW-DF2": 7.34}, "clean_slab_in_r²SCAN+rVV10": {"band_edges_from_the_vacuum_on_a_3x3_mesh_through_Gamma_eV": [-6.19, -3.34]}, "other_runs": "Those of the lone adatom, the clean slab and the other references are in this pair's record of two atoms, and each smaller cluster's in its own.", "notes_on_the_results": {"doubts": ["An atom of the heaped cluster lies 0.9 Å below the slab's highest atom but H, and so in the surface or a hollow of it.", "With 1 Nb a reacted structure lies lower in r²SCAN+rVV10, so the intact ones that the energies use are only metastable.", "The program questioned the state or energy of the free atom in PBEsol (fractionally_occupied_shell) and the free atom in rev-vdW-DF2 (fractionally_occupied_shell)."]}, "run_times": ["relaxations with a learned potential, and not DFT, 5 runs (127 atoms): 2 to 23 s each on one shared H100.", "search for a cluster's structures on the learned potential PET-MAD-S v1.6.0 (127 atoms): 839 s on 8 vCPUs (Intel Xeon).", "search for a cluster's structures on the learned potential PET-OMat-S v1.0.0 (127 atoms): 623 s on 8 vCPUs (AMD EPYC).", "r²SCAN+rVV10 points of a first look at a cluster, in the DFT code, 7 runs (127 atoms): 15 to 18 s each on one H100.", "r²SCAN+rVV10 points of a first look at a cluster (first steps chosen on PET-MAD-S v1.6.0, corrected to them), in the DFT code, 2 runs (127 atoms): 31 to 40 s each on one H100.", "r²SCAN+rVV10 points of a first look at a cluster (first steps chosen on PET-OMat-S v1.0.0, corrected to them), in the DFT code, 3 runs (127 atoms): 24 to 27 s each on one H100.", "r²SCAN+rVV10 points that relax a cluster (first steps chosen on PET-MAD-S v1.6.0, corrected to them), in the DFT code (127 atoms): 36 s on one H100.", "r²SCAN+rVV10 points that relax a cluster, in the DFT code, 2 runs (127 atoms): 14 to 19 s each on one H100.", "r²SCAN+rVV10 points that relax a cluster, with the search for lower states (first steps chosen on PET-MAD-S v1.6.0, corrected to them), in the DFT code (127 atoms): 46 s on one H100.", "r²SCAN+rVV10 points that relax a cluster, with the search for lower states, in the DFT code, 2 runs (127 atoms): 51 to 79 s each on one H100.", "PBEsol points that relax a cluster, with the search for lower states (first steps chosen on PET-MAD-S v1.6.0, corrected to them), in the DFT code (127 atoms): 42 s on one H100.", "rev-vdW-DF2 points that relax a cluster, with the search for lower states (first steps chosen on PET-MAD-S v1.6.0, corrected to them), in the DFT code (127 atoms): 54 s on one H100.", "HSE06+D3(BJ) single point of a cluster on its slab, with the search for lower states, in the DFT code, 2 runs (127 atoms): 92 to 364 s each on one H100.", "r²SCAN+rVV10 single points of a cluster lifted off its slab, with the search for lower states, in the DFT code, 2 runs (4 atoms): 15 to 35 s each on one H100.", "PBEsol points that relax a cluster, with the search for lower states, in the DFT code (127 atoms): 25 s on one H100.", "rev-vdW-DF2 points that relax a cluster, with the search for lower states, in the DFT code (127 atoms): 25 s on one H100."]}